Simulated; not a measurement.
{"formula": "VMoNi6", "space_group": "Pmm2", "property": "Bader charges", "method": {"name": "r²SCAN, with Bader's analysis of the density", "program": "our DFT code", "known_error": "In our tests on over 100 crystals, our DFT code's and VASP's mean charges of an element differed by 0.01 e in the median, and by about 0.3 e at most, in perchlorates, where our DFT code's match a calculation with all the electrons."}, "notes": ["A Bader charge is not an oxidation state: in a salt it's usually smaller, and in an alloy it also counts how the atoms share the space.", "Our own script averages the atoms' charges, and gives any maximum of the density on a bond between two like atoms of a non-metal or metalloid to those atoms.", "Electrons between the atoms, as in an electride, count as an atom's unless the density has a maximum there."], "structure": {"cell": {"a": 4.137, "b": 4.947, "c": 4.383}, "sites": [["V", "1a", 0, 0, 0], ["Mo", "1d", 0.5, 0.5, 0.3057], ["Ni", "1b", 0, 0.5, 0.9825], ["Ni", "1c", 0.5, 0, 0.3161], ["Ni", "2g", 0, 0.2476, 0.4919], ["Ni", "2h", 0.5, 0.2466, 0.812]], "relaxed_in": "r²SCAN", "starting_structure": "a guess, made by putting other elements into another crystal's structure, and relaxing or resizing it with learned potentials"}, "values": {"mean_charges_e": {"V": 1.18, "Mo": 0.78, "Ni": -0.33}, "mean_basin_volumes_Å3": {"V": 9.2, "Mo": 12.7, "Ni": 11.3}}, "ground_state": {"method": "r²SCAN", "program": "our DFT code", "energy_above_hull_meV_per_atom": 5, "magnetic_order": "none"}, "run_times": {"this_property": ["Our DFT code, r²SCAN single point with Bader charges (8 atoms, 1,008 k-points): 77 s on 4 vCPUs (AMD EPYC)."]}}